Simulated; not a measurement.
{"formula": "AgPtO3", "space_group": "Fd-3m", "property": "Bader charges", "method": {"name": "r²SCAN, with Bader's analysis of the density", "program": "our DFT code", "known_error": "In our tests on over 100 crystals, our DFT code's and VASP's mean charges of an element differed by 0.01 e in the median, and by about 0.3 e at most, in perchlorates, where our DFT code's match a calculation with all the electrons."}, "notes": ["A Bader charge is not an oxidation state: in a salt it's usually smaller, and in an alloy it also counts how the atoms share the space.", "Our own script averages the atoms' charges, and gives any maximum of the density on a bond between two like atoms of a non-metal or metalloid to those atoms.", "Electrons between the atoms, as in an electride, count as an atom's unless the density has a maximum there.", "The values leave out spin–orbit coupling.", "The remaining notes are on the crystal's structure and ground state.", "Without a U, r²SCAN can turn an insulating oxide or halide with moments into a metal.", "r²SCAN can give a metal moments that are too large, or that the real one lacks, and can choose the wrong order."], "caution": "The crystal's structure or ground state is in some doubt; see the notes after the results.", "structure": {"origin_choice": 2, "cell": {"a": 10.036}, "sites": [["Ag", "16c", 0, 0, 0], ["Pt", "16d", 0.5, 0.5, 0.5], ["O", "48f", 0.4136, 0.125, 0.125]], "relaxed_in": "r²SCAN", "starting_structure": "a guess, made by putting other elements into another crystal's structure, and relaxing or resizing it with learned potentials"}, "values": {"mean_charges_e": {"Ag": 0.79, "Pt": 1.78, "O": -0.85}, "mean_basin_volumes_Å3": {"Ag": 19.0, "Pt": 12.3, "O": 10.6}}, "ground_state": {"method": "r²SCAN", "program": "our DFT code", "energy_above_hull_meV_per_atom": 36, "magnetic_order": "ferromagnetic"}, "notes_on_the_results": {"notes": ["The remaining notes are on the crystal's structure and ground state.", "The crystal lies 36 meV per atom above another structure of this formula, one from our own calculations in space group Cmmm.", "The Ag and Pt ions lie on a symmetry axis and, by a rough count from the net moment, may have their d level partly filled, and no run started from a Jahn–Teller distortion that alternates from ion to ion. So r²SCAN could have missed a gap that needs such a distortion, or an order of the orbitals or charges."]}, "run_times": {"this_property": ["Our DFT code, r²SCAN single point with Bader charges (20 atoms, 8×8×8 k-mesh, spin-polarised): 30 s on 16 vCPUs (AMD EPYC)."]}}